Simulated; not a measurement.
{"formula": "Ra2SnO4", "space_group": "I4/mmm", "property": "effective masses", "method": {"name": "r²SCAN without spin–orbit coupling or phonons, as the bare bands' conductivity masses, averaged over each edge's carriers at 300 K", "program": "The DFT code and BoltzTraP2 26.3.1", "known_error": "In our tests against HSE06 with spin–orbit coupling, r²SCAN's mean masses were 8% off for the electrons of 12 semiconductors and 13% off for the holes of nine, which were mostly too light."}, "notes": ["A carrier's mass is the harmonic mean over directions.", "The distance to the next band is the least at one k-point, among the states within 0.1 eV of the edge.", "Spin–orbit coupling on its heavy atoms can change the masses markedly.", "Coordinates of k are in the reciprocal axes of the conventional cell.", "The remaining notes are on the crystal's structure and ground state.", "Nearly all the compounds of Ra from which the hull is built are copies of like elements' compounds, so a missing competing phase is likelier than usual.", "The gap in r²SCAN is typically 20 to 30% too narrow, by our tests."], "values": {"electron_mass_mₑ": 0.33, "electron_masses_by_direction_mₑ": {"in the ab plane": 0.33, "along c": 0.32}, "electron_density_of_states_mass_mₑ": 0.32, "effective_density_of_conduction_states_at_300_K_per_cm3": 4.5e+18, "conduction_bottom_at": "Γ", "distance_to_the_next_conduction_band_eV": 1.48, "hole_mass_mₑ": 1.7, "hole_masses_by_direction_mₑ": {"in the ab plane": 2.0, "along c": 1.2}, "hole_density_of_states_mass_mₑ": 4.2, "effective_density_of_valence_states_at_300_K_per_cm3": 2.1e+20, "valence_top_at": "near k = (0.31, 0.01, 0)", "distance_to_the_next_valence_band_eV": 0.36}, "structure": {"cell": {"a": 4.216, "c": 13.74}, "sites": [["Ra", "4e", 0, 0, 0.3542], ["Sn", "2a", 0, 0, 0], ["O", "4c", 0, 0.5, 0], ["O", "4e", 0, 0, 0.1501]], "relaxed_in": "r²SCAN", "starting_structure": "a guess, made by putting other elements into another crystal's structure, with its cell estimated from like compounds, by learned potentials and a fit to DFT's volumes"}, "ground_state": {"method": "r²SCAN", "program": "dft", "energy_above_hull_meV_per_atom": 0, "magnetic_order": "none"}, "run_times": {"this_property": ["r²SCAN single point with band energies, 5 runs (7 atoms, 72 k-points): from 5 s (bands at 1 k-point) to 25 s (bands at 270 k-points) on 4 vCPUs, summing to 72 s.", "r²SCAN single point with band energies, 2 runs (7 atoms, 72 k-points, bands at 320 k-points): 7 s each on 16 vCPUs (AMD EPYC).", "BoltzTraP2, band interpolation and Boltzmann transport (7 atoms, 6 bands, 564 irreducible k-points): 32 s on 4 vCPUs (AMD EPYC).", "Together these used 11 vCPU-minutes."]}}